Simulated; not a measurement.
{"series": "Interstitial B at the dislocations of Cu", "what_changes": "the dislocation", "about": "These values are gathered from the members' own records, and the series may have further members that aren't given here. A pair of members is compared in the methods that have both. The methods disagree on it if two put it in opposite orders, each by more than any stated margin, and it's otherwise too close to tell if one is within that margin. Signs are counted likewise. A percentage is null where the mean size is within the margin. Agreement between methods doesn't show that they're right.", "quantities": [{"quantity": "the binding energy at the best place found, in eV (positive for attraction)", "methods_and_checks": ["Plane-wave PAW DFT, on periodic arrays of dislocations 1 to 4 nm apart. PBEsol relaxed the structures, or RPBE those of Fe, Co and Ni, and the other methods are single points. This kind of calculation narrowly missed its check against measurements. r²SCAN gave 9 of 13 bindings within a factor of 1.5 (median error 18%), while H in Al, N in Fe, O in Ta and Ag in Al were 36 to 70% too weak. Differences between like cases had 13 of 16 signs right, but a median error of 53%, where 50% was allowed. That covers only the hosts Al, Fe, Ni, Cu, Ag, Ta and W."], "members": [{"member": "1/2⟨110⟩ 60° dislocation", "PBEsol": 0.8}, {"member": "1/2⟨110⟩ edge dislocation", "r²SCAN": 0.6}]}]}